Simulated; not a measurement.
{"formula": "RbMnAtO6", "space_group": "P312", "property": "magnetic ground state among collinear orders", "method": {"name": "r²SCAN", "program": "dft", "known_error": "On insulators without a U in our tests, it told rightly whether a magnet has a net moment or is an antiferromagnet in 124 of 135, missed measured ordered moments by 0.4 μB on average, and gave an order to 9 of 22 that really have none."}, "notes": ["The moments are spins alone, and a site's is that within a sphere whose radius is about 0.4 of its atom's shortest bond.", "The values with spin–orbit coupling rest on a further run, with no atom moved and the spins started along c. All the others leave it out.", "Nearly all the compounds of At from which the hull is built are copies of like elements' compounds, so a missing competing phase is likelier than usual.", "Spin–orbit coupling, left out unless a result names it, is strong in At. In our r²SCAN tests it raised four astatides' formation energies by 0.2 eV per At atom, lowered KAtF₄'s by as much, and narrowed the astatides' gaps by up to 0.9 eV."], "caution": "Some of these results are doubtful; see the notes after them.", "structure": {"cell": {"a": 5.182, "c": 6.407}, "sites": [["Rb", "1a", 0, 0, 0], ["Mn", "1d", "1/3", "2/3", 0.5], ["At", "1f", "2/3", "1/3", 0.5], ["O", "6l", 0.3733, -0.0167, 0.6716]], "relaxed_in": "r²SCAN", "starting_structure": "a guess, made by putting other elements into another crystal's structure, with its cell estimated from like compounds, by learned potentials and a fit to DFT's volumes"}, "values": {"magnetic_order": "antiferromagnetic", "kind_of_order_is_decided_in_this_method": true, "net_moment_μB_per_formula_unit": 0.0, "site_moments_μB": {"Mn": [2.41, -2.41], "O": [0.04, -0.04, 0.0]}, "with_spin_orbit": {"sizes_of_spin_moments_μB": {"Mn": 2.41}}, "without_it_on_the_same_k_points": {"sizes_of_spin_moments_μB": {"Mn": 2.41}}, "list_of_orders": [{"order": "the ground state's order (spins opposed in 2/3 of the Mn–Mn pairs at 5.18 Å and all at 6.41 Å)", "energy_meV_per_magnetic_atom": -12.5}, {"order": "spins opposed in 2/3 of the Mn–Mn pairs at 5.18 Å and none at 6.41 Å", "energy_meV_per_magnetic_atom": -12.5}, {"order": "spins opposed in none of the Mn–Mn pairs at 5.18 Å and all at 6.41 Å", "energy_meV_per_magnetic_atom": 0.0}, {"order": "parallel spins", "energy_meV_per_magnetic_atom": 0}]}, "ground_state": {"method": "r²SCAN", "program": "dft", "energy_above_hull_meV_per_atom": 126}, "notes_on_the_results": {"notes": ["By their coarse meshes of k-points, the list's energies can be several meV off.", "Spins are opposed in 2/3 of the Mn–Mn pairs at 5.18 Å and in all at 6.41 Å. The spins form alternating (101) layers, 3.7 Å apart.", "This is the lowest state found from five collinear starts. The list's distances and energies, per Mn, are from rougher runs with fewer k-points, on the structure relaxed from parallel spins. With the two compared states relaxed and with the full k-points, this state lies 12.8 meV per Mn below parallel spins. The list leaves out the state without moments, which lies at +1919.", "By our own fit to the orders' energies, the Mn–Mn pairs at 5.18 Å favour opposed spins, yet this order has 1/3 of them parallel. So a non-collinear order, which this search leaves out, is likely to be lower.", "Without a U, the gap in r²SCAN of a compound with moments on an open d shell can be several times too narrow."]}}